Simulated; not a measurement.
{"series": "Local modes of Si_i in α-quartz SiO₂, by charge", "what_changes": "the charge", "about": "These values are gathered from the members' own records, and the series may have further members that aren't given here. A pair of members is compared in the methods that have both. The methods disagree on it if two put it in opposite orders, each by more than any stated margin, and it's otherwise too close to tell if one is within that margin. Signs are counted likewise. A percentage is null where the mean size is within the margin. Agreement between methods doesn't show that they're right.", "quantities": [{"quantity": "the harmonic wavenumber of the highest local vibrational mode of the defect's light atoms and their neighbours, in cm⁻¹", "methods_and_checks": ["Plane-wave PAW DFT in VASP, by finite displacements, in cells of 64 to 224 sites. Each method relaxes the defect itself, on one fixed lattice. A mode counts as local only outside the host's phonon bands, so a defect with none may still vibrate faster than one whose mode lies in a gap between them. Another method's value is for the mode that is highest in r²SCAN, though it may not be that method's own highest. It's r²SCAN's value times their ratio, which may be from a smaller cell or fewer k-points. A small v is a vacancy. For modes of heavier atoms, r²SCAN passed a check against 45 measured lines in semiconductors, with none in an oxide. It found no mode for one. Its harmonic values of the rest were 2.0% off on average and 9% at worst, and its changes between defects in one host were 8% off, with the right sign in 269 of the 270 that were over 3%. HSE06 was about 2% off, and PBEsol and RPBE 3 to 4% too low."], "members": [{"member": "+2", "note": "In r²SCAN it lies in the gap between the host's phonon bands, from 861 to 1062 cm⁻¹. It's mostly a motion of the atoms about the light ones. The defect's other atoms may have a mode that lies higher, and above the bands.", "r²SCAN": 1028.0, "HSE06": 1041.0, "PBEsol": 995.0, "RPBE": 980.0}, {"member": "+4", "note": "In r²SCAN it lies in the gap between the host's phonon bands, from 861 to 1062 cm⁻¹. It's mostly a motion of the atoms about the light ones. The defect's other atoms may have a mode that lies higher, and above the bands.", "r²SCAN": 935.0, "HSE06": 945.0, "PBEsol": 905.0, "RPBE": 885.0}], "agreement": {"margin": 10.0, "all methods": {"on_each_member's_sign": {"agree": 2, "disagree": 0}, "on_each_pair's_order": {"agree": 1, "disagree": 0}}, "HSE06 against r²SCAN": {"on_each_member's_sign": {"agree": 2, "disagree": 0}, "on_each_pair's_order": {"agree": 1, "disagree": 0}, "mean_difference": 11.5, "mean_absolute_difference_as_percent_of_the_mean_size": 1.2, "mean_absolute_difference_in_changes_between_members_as_percent_of_their_mean_size": 3.2}, "PBEsol against r²SCAN": {"on_each_member's_sign": {"agree": 2, "disagree": 0}, "on_each_pair's_order": {"agree": 1, "disagree": 0}, "mean_difference": -31.5, "mean_absolute_difference_as_percent_of_the_mean_size": 3.2, "mean_absolute_difference_in_changes_between_members_as_percent_of_their_mean_size": 3.2}, "RPBE against r²SCAN": {"on_each_member's_sign": {"agree": 2, "disagree": 0}, "on_each_pair's_order": {"agree": 1, "disagree": 0}, "mean_difference": -49.0, "mean_absolute_difference_as_percent_of_the_mean_size": 5.0, "mean_absolute_difference_in_changes_between_members_as_percent_of_their_mean_size": 2.2}}}]}